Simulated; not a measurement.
{"material": "amorphous La₅₁Al₃₆Si₁₃ oxide", "family": "silicate, aluminate and oxynitride glasses", "design": {"Al": 36, "Mg": 0, "Sr": 0, "La": 51, "Y": 0, "Sc": 0, "Ta": 0, "Ti": 0, "nitrogen": 0}, "nominal_atomic_percent": {"La": 19.88, "Al": 14.04, "Si": 5.07, "O": 61.01}, "method": "One small cell of this glass, which a learned potential quenched from the melt. r²SCAN in the DFT code relaxed the atoms without spin, in a cell whose volume the potential had set, and HSE06 was run on the result. A gap lies between a cell's highest filled and lowest empty levels at Γ, so tail and defect states count. The formation energy is from the elements' crystals and O₂ and N₂ molecules, with no correction. The quench is many orders of magnitude faster than any real melt's, and the glass has no hydrogen or pores, so a deposited film may be denser or lighter. This composition may crystallise or unmix when it is really melted.", "check_against_measurements": "None of these values has been checked against measurements.", "atoms_in_the_cell": {"Al": 12, "La": 16, "O": 50, "Si": 4}, "shows_crystalline_order": false, "formation_energy_ev_per_atom": -3.426, "r2scan_gap_ev": 4.32, "hse06_gap_ev": 5.441, "relaxation": {"converged": true, "steps": 8, "energy_change_ev": -0.106, "largest_force_left_ev_per_angstrom": 0.021}, "structure_from_the_learned_potential": {"cubic_cell_side_angstrom": 10.646, "positions_angstrom": {"Al": [[2.863, 0.665, 10.021], [1.137, 8.858, 9.201], [2.096, 5.71, 8.94], [3.571, 3.4, 9.083], [6.841, 3.644, 9.016], [1.947, 0.216, 7.116], [0.192, 6.124, 6.704], [8.533, 3.248, 0.403], [5.336, 5.73, 9.694], [2.27, 4.376, 6.17], [3.592, 4.927, 3.39], [8.702, 3.977, 2.963]], "La": [[0.412, 1.942, 4.852], [7.563, 5.728, 6.485], [4.052, 1.422, 4.537], [9.667, 9.395, 6.556], [5.391, 2.652, 1.073], [7.93, 0.39, 3.298], [6.635, 6.911, 2.891], [10.317, 3.387, 8.34], [1.084, 3.206, 1.383], [0.204, 6.148, 3.486], [2.808, 7.205, 1.315], [9.66, 6.455, 10.312], [5.637, 0.333, 8.179], [0.788, 9.777, 2.575], [3.014, 7.93, 5.643], [9.042, 0.129, 10.079]], "O": [[3.206, 0.654, 8.285], [5.109, 9.366, 6.332], [0.806, 4.835, 9.81], [5.175, 2.761, 8.841], [4.564, 6.194, 2.595], [0.438, 1.154, 7.252], [3.33, 9.48, 2.058], [2.88, 2.41, 10.418], [10.355, 3.619, 3.423], [6.91, 9.55, 9.697], [9.248, 10.367, 1.614], [2.54, 2.822, 5.403], [6.017, 1.583, 5.994], [5.373, 0.612, 2.527], [9.556, 5.891, 7.822], [1.51, 9.181, 7.498], [2.426, 3.916, 7.888], [6.104, 4.553, 0.097], [7.329, 2.109, 10.152], [2.114, 5.112, 2.378], [10.031, 2.304, 10.58], [1.545, 10.198, 10.317], [1.864, 6.322, 7.249], [8.49, 4.276, 9.582], [0.455, 4.489, 6.038], [7.579, 8.226, 6.682], [8.039, 0.613, 7.314], [0.305, 7.414, 1.561], [8.071, 5.319, 3.93], [10.014, 8.805, 9.126], [7.719, 3.241, 7.318], [9.261, 4.685, 1.39], [8.461, 2.08, 5.016], [3.117, 5.432, 5.023], [3.652, 5.157, 9.689], [5.218, 7.427, 10.09], [4.453, 0.213, 0.088], [1.459, 1.361, 2.76], [6.921, 9.071, 4.231], [7.762, 2.736, 2.091], [5.751, 7.025, 5.265], [7.618, 7.385, 0.585], [1.872, 7.341, 9.718], [6.215, 5.276, 8.254], [10.32, 7.286, 5.532], [9.984, 10.349, 4.437], [5.844, 8.975, 1.411], [2.449, 10.609, 5.45], [4.302, 3.356, 3.05], [1.917, 7.825, 3.711]], "Si": [[6.459, 8.334, 10.636], [7.583, 1.896, 6.37], [4.69, 10.139, 1.556], [6.331, 8.518, 5.665]]}}, "structure_relaxed_by_dft": {"cubic_cell_side_angstrom": 10.646, "positions_angstrom": {"Al": [[2.865, 0.654, 9.985], [1.143, 8.847, 9.218], [2.11, 5.697, 8.978], [3.57, 3.371, 9.066], [6.868, 3.62, 8.992], [1.942, 0.197, 7.103], [0.233, 6.128, 6.722], [8.543, 3.277, 0.401], [5.357, 5.714, 9.712], [2.264, 4.357, 6.178], [3.561, 4.93, 3.358], [8.708, 3.996, 2.959]], "La": [[0.354, 1.982, 4.901], [7.567, 5.696, 6.488], [3.954, 1.399, 4.45], [9.668, 9.379, 6.599], [5.402, 2.673, 1.037], [7.899, 0.41, 3.323], [6.639, 6.914, 2.884], [10.346, 3.375, 8.361], [1.098, 3.189, 1.39], [0.231, 6.144, 3.489], [2.794, 7.272, 1.353], [9.666, 6.466, 10.324], [5.64, 0.303, 8.136], [0.8, 9.816, 2.661], [2.944, 7.947, 5.661], [9.054, 0.138, 10.128]], "O": [[3.221, 0.638, 8.251], [5.123, 9.307, 6.339], [0.812, 4.819, 9.834], [5.188, 2.746, 8.885], [4.558, 6.193, 2.596], [0.421, 1.101, 7.269], [3.337, 9.591, 2.124], [2.844, 2.391, 10.387], [10.368, 3.63, 3.399], [6.91, 9.568, 9.682], [9.248, 10.391, 1.654], [2.526, 2.773, 5.456], [5.964, 1.583, 5.954], [5.423, 0.643, 2.485], [9.568, 5.945, 7.816], [1.542, 9.159, 7.523], [2.411, 3.884, 7.897], [6.163, 4.584, 0.13], [7.358, 2.122, 10.138], [2.102, 5.157, 2.324], [10.041, 2.308, 10.594], [1.564, 10.187, 10.32], [1.908, 6.277, 7.282], [8.511, 4.283, 9.559], [0.442, 4.479, 6.066], [7.598, 8.168, 6.656], [7.992, 0.6, 7.238], [0.296, 7.444, 1.583], [8.095, 5.336, 3.94], [10.024, 8.822, 9.139], [7.684, 3.218, 7.308], [9.266, 4.712, 1.387], [8.415, 2.144, 4.994], [3.034, 5.415, 4.981], [3.671, 5.124, 9.706], [5.238, 7.429, 10.021], [4.446, 0.228, 0.073], [1.504, 1.391, 2.859], [6.908, 9.058, 4.238], [7.781, 2.75, 2.082], [5.787, 6.967, 5.251], [7.614, 7.418, 0.581], [1.837, 7.319, 9.752], [6.202, 5.241, 8.257], [10.519, 7.34, 5.549], [9.958, 10.392, 4.463], [5.779, 8.956, 1.376], [2.408, 10.538, 5.428], [4.227, 3.343, 2.999], [1.966, 7.848, 3.665]], "Si": [[6.448, 8.344, 10.615], [7.526, 1.903, 6.328], [4.695, 10.177, 1.547], [6.336, 8.462, 5.66]]}}, "run_times": ["a learned potential's quench at 7 K/ps in LAMMPS, 4 melts to a run, 4 runs (400 to 403 atoms): 2,199 to 4,272 s each on 4 vCPUs (Intel Xeon).", "a learned potential's quench of 6 small cells in LAMMPS (82 atoms): 133 s on 4 vCPUs (Intel Xeon).", "r²SCAN relaxation, 6 runs (77 to 82 atoms): 45 to 78 s each on 16 vCPUs (AMD EPYC, Intel Xeon).", "r²SCAN single point, 6 runs (77 to 82 atoms): 6 to 12 s each on 16 vCPUs (AMD EPYC, Intel Xeon).", "HSE06 single point, 6 runs (77 to 82 atoms): 13 to 36 s each on 16 vCPUs (AMD EPYC, Intel Xeon)."]}